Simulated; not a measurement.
{"material": "Pm-3m LaCd(100) on P4₂/nmc ZrO₂(001)", "family": "metals on semiconductors and insulators", "design": {"substrate": "ZrO2 P4_2/nmc", "film": "LaCd", "fit": 1}, "method": "One abrupt interface between two stoichiometric slabs in vacuum, at 0 K, with the film strained to the substrate. Indices are on the axes of each space group's standard setting. Each crystal was relaxed beforehand in r²SCAN+rVV10 in VASP. The learned potential PET-MAD ranked its faces and endings, and with D3 chose the arrangement, and but for magnetic metals and some other magnets set the film's thinning and inner displacements and each slab's far face, which DFT holds as they are. r²SCAN+rVV10 in our DFT code (PAW, 480 eV, dipole correction) relaxed up to 6 Å on each side of the interface, and the same atoms of each slab alone, for up to three pairs of endings. The values are those of the pair with the highest work of separation less the cost of its two cuts, which is the potential's less what the bare slabs gain in DFT. Band edges are those of the unstrained bulk crystals in HSE06, plus any spin–orbit shift from r²SCAN in VASP, lined up by the atoms' potentials in each slab's middle, and followed to the interface along any field there.", "check_against_measurements": {"summary": "The barriers were compared with published measurements on 249 pairs, whatever face was measured and with a pair's two barriers related by its measured gap, and were 0.45 eV off for electrons and 0.53 for holes (root mean square), with the largest misses on wide gaps. Their differences between two substrates under one metal beat predicting none, though for electrons only narrowly without the gaps of over 5 eV, but those between two metals on one substrate didn't: they were 0.44 eV off against 0.38, though 70% of those measured at 0.2 eV or more had the right sign. The works were compared with those of 62 pairs, mostly from liquid drops on ceramics or glass and then raised by 28% (the median by which the solid metals' calculated surface energies exceed their liquids' measured surface tensions), and were 0.76 J/m² too high on average, most of all on nitrides, SiC and diamond, and their differences were worse than predicting none (1.04 against 0.54 J/m²). The dipole is unchecked. Where two metals' barriers were calculated to differ by 0.65 eV or more, the measured difference was typically a third of that, so a ranking of metals is the calculation's, and may not hold in real contacts. The 25 electron barriers that were calculated at 0.6 eV or less, with 1.5 eV or more for holes, were 0.5 eV too low on average. About a fifth of the library was added after this comparison: most of its magnets, ordered alloys and semimetals, every crystal of over 24 atoms, and those with Pr, Nd or a noble gas. Eleven electron barriers with those metals, seven of them Cr's, were then 0.77 eV off, or 0.43 without Cr on BN, which was 2.2 eV too low. Three more were stopped unfinished.", "properties": {"electron barrier": {"bar": "missed, with an error in a change of substrate of 0.63 eV, against a bar of 0.40 and 1.31 for predicting no change", "least_change_taken_as_resolved": "0.65 eV"}, "hole barrier": {"bar": "missed, with an error in a change of substrate of 0.80 eV, against a bar of 0.40 and 1.71 for predicting no change", "least_change_taken_as_resolved": "0.8 eV"}}, "failed": {"a barrier's change between two metals on one substrate": "an error of 0.44 eV, against a bar of 0.40 and 0.38 for predicting no change", "work of separation": "an error in a change of 1.04 J/m², against a bar of 0.45 and 0.54 for predicting no change"}}, "known_limit": "Against measurements of liquid metals on crystals with a gap, this method's works of separation did worse than predicting no change. They are those of ideal, clean faces, and can be many times the measured ones, above all on diamond, SiC and nitrides.", "warnings": ["Nothing tests how far the two crystals would react in time, or whether this interface could be grown. Other faces, endings or oxygen contents can give very different values."], "caution": "Some of these results are doubtful; see the notes after them.", "substrate": {"formula": "ZrO2", "space_group": "P4_2/nmc", "lattice_lengths_A": [3.596, 3.596, 5.201], "face": "(001)", "cells_in_the_ending": 1, "outer_planes_before_relaxing": "O, Zr at 1.0 Å, O at 2.1 Å, O at 2.6 Å", "on_the_relaxed_bare_face": "each element's outermost atom lies at a depth of 0.0 Å for O and 0.9 Å for Zr", "hse06_gap_eV": 5.69, "r2scan_rvv10_gap_without_spin_orbit_coupling_eV": 4.58, "spin_orbit_coupling_included": true, "bare_ionisation_energy_eV": 8.9, "bare_electron_affinity_eV": 3.21}, "film": {"formula": "LaCd", "space_group": "Pm-3m", "lattice_lengths_A": [3.905, 3.905, 3.905], "face": "(100)", "cells_in_the_ending": 1, "outer_planes_before_relaxing": "La, Cd at 2.0 Å", "on_the_relaxed_bare_face": "each element's outermost atom lies at a depth of 0.0 Å for La and 1.7 Å for Cd", "note": "The lattice lengths are the unstrained crystal's, and the bare levels the strained film's.", "bare_work_function_eV": 2.74}, "fit": "4 cells of LaCd(100) on 5 of ZrO₂(001), with [001] along [120], in 64.7 Å² and 129 atoms; the film is strained by +2.9% and +2.9% in the plane and −5.8% along its normal", "values": {"electron_barrier_eV": 0.67, "hole_barrier_eV": 5.02, "work_of_separation_J_per_m2": 1.66, "shortest_distance_across_A": 2.27, "interface_dipole_eV": -1.13}, "standard_errors": {}, "definitions": {"electron_barrier_eV": "The substrate's conduction edge less the Fermi level.", "hole_barrier_eV": "The Fermi level less the substrate's valence edge.", "work_of_separation_J_per_m2": "The energy to part the interface into two relaxed slabs, with the film still strained.", "shortest_distance_across_A": "The shortest distance between an atom of the substrate and one of the film.", "interface_dipole_eV": "How far joining raises the film's levels against the substrate's, from where a common vacuum level puts them."}, "search": ["the learned potential PET-MAD, with D3's dispersion, relaxed 32 placings of 2 pairs of endings, and has a work of separation of 1.86 J/m² for this one", "ZrO₂ ends, before relaxing and in one cell of its face, in O, Zr at 1.0 Å, O at 2.1 Å, O at 2.6 Å", "LaCd ends, before relaxing and in one cell of its face, in La, Cd at 2.0 Å"], "other_endings": ["in the same DFT with LaCd ending in Cd, La at 2.0 Å, which ranks 0.66 J/m² behind: electron barrier 1.02 eV, hole barrier 4.67 eV, dipole −0.28 eV and work of separation 1.00 J/m², with a bare work function of 3.95 eV for LaCd and La–O nearest across (its joined cell's furthest atom, of La, moved 1.49 Å; less sure, for a rearranged joined cell and a slab that may have changed form)"], "bonding": "shortest distance across 2.27 Å (La–O, the film's atom first); contacts within 1.17 times their covalent radii and 0.7 Å of both atoms' shortest: La–O 10.8 per nm² at 2.27–2.74 Å", "structure": {"cell_A": [[3.596, 7.192, 0.0], [-7.192, 3.596, 0.0], [0.0, 0.0, 43.2]], "symbols": "O Zr O O Zr O O Zr O O Zr O O Zr O O Zr O O Zr O O Zr O O Zr O O Zr O O Zr O O Zr O O Zr O O Zr O O Zr O O Zr O O Zr O O Zr O O Zr O O Zr O O Zr O O Zr O O Zr O O Zr O O Zr O O Zr O O Zr O O Zr O O Zr O O Zr O O Zr O O Zr O O Zr O O Zr O O Zr O Cd La Cd La Cd La Cd La Cd La Cd La Cd La Cd La Cd La Cd La Cd La Cd La", "substrate_atoms": 105, "positions_from_the_learned_potential_A": [[-1.82, 3.6, 7.19], [-1.81, 5.4, 8.13], [-3.61, 5.4, 9.07], [-1.81, 3.6, 9.8], [-3.61, 3.6, 10.77], [-3.6, 5.4, 11.78], [-1.8, 3.6, 12.38], [-1.8, 5.39, 13.39], [-3.6, 5.39, 14.43], [-1.8, 3.6, 14.95], [-3.6, 3.6, 15.99], [-3.6, 5.39, 17.04], [-1.8, 3.6, 17.55], [-1.8, 5.39, 18.59], [-3.59, 5.44, 19.66], [-1.81, 3.63, 20.24], [-3.6, 3.59, 21.2], [-3.8, 5.39, 22.22], [-2.04, 3.57, 22.96], [-1.92, 5.36, 23.83], [-3.8, 5.25, 24.82], [-1.82, 7.2, 7.19], [-1.81, 9.0, 8.13], [-3.61, 9.0, 9.07], [-1.81, 7.2, 9.8], [-3.61, 7.19, 10.77], [-3.6, 8.99, 11.78], [-1.8, 7.19, 12.38], [-1.8, 8.99, 13.39], [-3.6, 8.99, 14.43], [-1.8, 7.19, 14.95], [-3.6, 7.19, 15.99], [-3.6, 8.99, 17.04], [-1.8, 7.19, 17.55], [-1.8, 8.99, 18.59], [-3.59, 9.01, 19.66], [-1.81, 7.23, 20.21], [-3.59, 7.19, 21.18], [-3.8, 9.01, 22.21], [-2.07, 7.17, 22.91], [-1.97, 8.99, 23.69], [-3.67, 9.19, 24.82], [-5.41, 3.6, 7.19], [-5.41, 5.4, 8.13], [-0.02, 1.81, 9.07], [-5.41, 3.6, 9.8], [3.58, 7.19, 10.77], [-0.01, 1.8, 11.78], [-5.4, 3.6, 12.38], [-5.39, 5.39, 13.39], [0.0, 1.8, 14.43], [-5.39, 3.6, 14.95], [0.0, 0.0, 15.99], [0.0, 1.8, 17.04], [-5.39, 3.6, 17.55], [-5.39, 5.39, 18.59], [-0.0, 1.82, 19.69], [-5.4, 3.62, 20.19], [0.0, 0.04, 21.16], [-0.17, 1.83, 22.28], [-5.62, 3.61, 22.81], [-5.52, 5.4, 23.73], [-0.05, 1.78, 24.96], [1.78, 3.6, 7.19], [1.78, 5.4, 8.13], [-0.02, 5.4, 9.07], [1.78, 3.6, 9.8], [-0.02, 3.6, 10.77], [-0.01, 5.4, 11.78], [1.8, 3.6, 12.38], [1.8, 5.39, 13.39], [0.0, 5.39, 14.43], [-5.39, 7.19, 14.95], [0.0, 3.6, 15.99], [0.0, 5.39, 17.04], [-5.39, 7.19, 17.55], [1.8, 5.39, 18.59], [-0.0, 5.42, 19.68], [1.77, 3.63, 20.24], [0.0, 3.62, 21.22], [-0.19, 5.43, 22.26], [1.58, 3.63, 22.97], [1.69, 5.52, 23.79], [-0.1, 5.23, 24.87], [1.78, 7.2, 7.19], [-1.81, 1.8, 8.13], [-3.61, 1.81, 9.07], [1.78, 7.2, 9.8], [-0.02, 7.19, 10.77], [-0.01, 8.99, 11.78], [1.8, 7.19, 12.38], [-1.8, 1.8, 13.39], [-3.6, 1.8, 14.43], [1.8, 7.19, 14.95], [0.0, 7.19, 15.99], [-3.6, 1.8, 17.04], [1.8, 7.19, 17.55], [-1.8, 1.8, 18.59], [-3.59, 1.83, 19.66], [1.79, 7.22, 20.17], [0.02, 7.2, 21.16], [-0.23, 8.98, 22.22], [1.6, 7.26, 22.79], [-1.94, 1.75, 23.91], [-0.27, 9.03, 24.82], [-5.76, 3.86, 36.01], [2.33, 6.55, 34.3], [-5.76, 3.87, 32.43], [2.25, 6.58, 30.61], [-5.73, 3.89, 29.02], [3.11, 6.98, 26.66], [-3.96, 7.45, 36.01], [0.53, 2.96, 34.3], [-3.96, 7.47, 32.43], [0.6, 2.89, 30.57], [-4.02, 7.57, 28.63], [0.09, 3.6, 26.62], [-2.17, 2.06, 36.01], [-1.27, 8.35, 34.3], [-2.16, 2.07, 32.43], [-1.32, 8.41, 30.47], [-2.1, 2.09, 28.67], [-0.2, 7.39, 26.5], [-0.37, 5.66, 36.01], [-3.07, 4.76, 34.3], [-0.37, 5.67, 32.43], [-2.98, 4.76, 30.64], [-0.38, 5.59, 29.06], [-3.45, 4.73, 27.03]], "relaxed_positions_A": [[-1.82, 3.6, 7.19], [-1.81, 5.4, 8.13], [-3.61, 5.4, 9.07], [-1.81, 3.6, 9.8], [-3.61, 3.6, 10.77], [-3.6, 5.4, 11.78], [-1.8, 3.6, 12.38], [-1.8, 5.39, 13.39], [-3.6, 5.39, 14.43], [-1.8, 3.6, 14.95], [-3.6, 3.6, 15.99], [-3.6, 5.39, 17.04], [-1.8, 3.6, 17.55], [-1.8, 5.39, 18.59], [-3.59, 5.42, 19.62], [-1.79, 3.6, 20.2], [-3.59, 3.58, 21.21], [-3.67, 5.37, 22.19], [-1.83, 3.57, 22.88], [-1.84, 5.34, 23.88], [-3.76, 5.23, 24.8], [-1.82, 7.2, 7.19], [-1.81, 9.0, 8.13], [-3.61, 9.0, 9.07], [-1.81, 7.2, 9.8], [-3.61, 7.19, 10.77], [-3.6, 8.99, 11.78], [-1.8, 7.19, 12.38], [-1.8, 8.99, 13.39], [-3.6, 8.99, 14.43], [-1.8, 7.19, 14.95], [-3.6, 7.19, 15.99], [-3.6, 8.99, 17.04], [-1.8, 7.19, 17.55], [-1.8, 8.99, 18.59], [-3.6, 8.99, 19.61], [-1.8, 7.2, 20.19], [-3.59, 7.17, 21.2], [-3.64, 9.01, 22.18], [-1.92, 7.14, 22.85], [-1.89, 8.94, 23.69], [-3.57, 9.21, 24.82], [-5.41, 3.6, 7.19], [-5.41, 5.4, 8.13], [-0.02, 1.81, 9.07], [-5.41, 3.6, 9.8], [3.58, 7.19, 10.77], [-0.01, 1.8, 11.78], [-5.4, 3.6, 12.38], [-5.39, 5.39, 13.39], [0.0, 1.8, 14.43], [-5.39, 3.6, 14.95], [0.0, 0.0, 15.99], [0.0, 1.8, 17.04], [-5.39, 3.6, 17.55], [-5.39, 5.39, 18.59], [-0.0, 1.78, 19.62], [-5.38, 3.6, 20.16], [0.01, 0.04, 21.18], [0.05, 1.84, 22.2], [-5.46, 3.58, 22.78], [-5.45, 5.38, 23.7], [0.03, 1.78, 24.91], [1.78, 3.6, 7.19], [1.78, 5.4, 8.13], [-0.02, 5.4, 9.07], [1.78, 3.6, 9.8], [-0.02, 3.6, 10.77], [-0.01, 5.4, 11.78], [1.8, 3.6, 12.38], [1.8, 5.39, 13.39], [0.0, 5.39, 14.43], [-5.39, 7.19, 14.95], [0.0, 3.6, 15.99], [0.0, 5.39, 17.04], [-5.39, 7.19, 17.55], [1.8, 5.39, 18.59], [-0.0, 5.4, 19.63], [1.78, 3.6, 20.21], [-0.0, 3.64, 21.24], [0.01, 5.44, 22.24], [1.81, 3.63, 22.93], [1.81, 5.56, 23.76], [0.07, 5.3, 24.83], [1.78, 7.2, 7.19], [-1.81, 1.8, 8.13], [-3.61, 1.81, 9.07], [1.78, 7.2, 9.8], [-0.02, 7.19, 10.77], [-0.01, 8.99, 11.78], [1.8, 7.19, 12.38], [-1.8, 1.8, 13.39], [-3.6, 1.8, 14.43], [1.8, 7.19, 14.95], [0.0, 7.19, 15.99], [-3.6, 1.8, 17.04], [1.8, 7.19, 17.55], [-1.8, 1.8, 18.59], [-3.59, 1.8, 19.63], [1.8, 7.18, 20.15], [0.02, 7.2, 21.18], [-0.08, 8.97, 22.22], [1.8, 7.3, 22.76], [-1.9, 1.79, 23.94], [-0.19, 9.03, 24.83], [-5.74, 3.84, 36.23], [2.35, 6.54, 34.52], [-5.73, 3.85, 32.65], [2.29, 6.58, 30.69], [-5.65, 3.89, 29.09], [3.23, 6.91, 26.68], [-3.94, 7.44, 36.23], [0.55, 2.94, 34.52], [-3.94, 7.45, 32.65], [0.58, 2.88, 30.71], [-4.03, 7.59, 28.76], [0.14, 3.55, 26.57], [-2.14, 2.04, 36.23], [-1.24, 8.33, 34.52], [-2.14, 2.05, 32.65], [-1.28, 8.38, 30.58], [-2.12, 2.08, 28.8], [-0.18, 7.32, 26.43], [-0.34, 5.64, 36.23], [-3.04, 4.74, 34.52], [-0.34, 5.65, 32.65], [-2.98, 4.77, 30.78], [-0.36, 5.56, 29.14], [-3.36, 4.77, 26.98]], "largest_force_eV_per_A": 0.079}, "notes_on_the_results": {"warnings": ["The joined cell has rearranged, moving an atom of La in LaCd by 1.6 Å, and another search could end elsewhere."]}, "run_times": ["structure search with the learned potential PET-MAD and D3 (129 atoms): 371 s on 16 vCPUs (AMD EPYC).", "r²SCAN+rVV10 potentials and edges of a bulk crystal in our DFT code (6 atoms): 4 s on 16 vCPUs (AMD EPYC).", "HSE06 band edges of a bulk crystal in our DFT code (6 atoms): 6 s on 16 vCPUs (AMD EPYC).", "r²SCAN+rVV10 relaxation of a slab in our DFT code, 3 runs (105 to 129 atoms): 72 to 537 s each on 16 vCPUs (AMD EPYC).", "r²SCAN+rVV10 single point of a slab in our DFT code, 3 runs (105 to 129 atoms): 111 to 494 s each on 16 vCPUs (AMD EPYC, Intel Xeon).", "r²SCAN+rVV10 relaxation of a slab in our DFT code, 2 runs (24 atoms): 92 to 118 s each on 16 vCPUs (AMD EPYC).", "r²SCAN+rVV10 single point of a slab in our DFT code, 2 runs (24 atoms): 105 to 115 s each on 16 vCPUs (AMD EPYC, Intel Xeon)."]}